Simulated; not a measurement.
{"title": "Diffusion of Au through Ti₅Si₃, as an interstitial", "series": ["Au in silicides, between the sites", "Guests in Ti₅Si₃, between the sites"], "method": "Plane-wave PAW DFT in our DFT code, in a neutral periodic cell of the ideal crystal, of fixed size, at 0 K, with no zero-point energy or spin–orbit coupling. The learned potential PET-OMat-S 1.0 proposed starting structures, and gives none of the values. r²SCAN relaxed them with quicker settings: a 2×2×2 k-mesh, a smearing of 0.2 eV, coarser grids, larger cores for a host's late metals, and plane waves that fade out around 390 eV. r²SCAN's energies are single points at those structures, on a 5×5×5 mesh (interpolated from a coarser one) with that cutoff at 450 eV and a search for lower electronic and magnetic states, and are extrapolated from a smearing of 0.1 eV to none. PBEsol, RPBE and optB86b-vdW gave single points on the coarse mesh, with spin only where r²SCAN has moments and with those structures stretched to each one's own lattice, and take r²SCAN's correction for the mesh.", "search": "The potential found 16 forms and tried 65 paths between them. r²SCAN then made 21 relaxations, screened the saddles that could matter by single points, and made 20 climbing-image elastic bands, from bent starts. No saddle's vibrations were calculated. The search lets the guest push out a host atom that stays near, but adds no other defect to the ideal crystal. This is diffusion through the perfect lattice, while in a real film grain boundaries are often much faster.", "definitions": "The migration barrier is the highest saddle of the lowest path found on which the guest can travel without end, over the defect's lowest form. The highest saddle over the guest's own element is the solution energy plus the barrier. The guest comes from face-centred cubic Au. A relaxation volume is by how much the defect would swell the crystal at a fixed shape (which the bulk modulus also assumes), and directions are on the conventional cell's three axes.", "known_errors": "Interstitials' barriers in compounds haven't been checked against measurements. In tests, a final mesh 1.6 times as dense moved 9 barriers by 0.01 eV on average (0.4% of their size, and 0.03 eV at most), and 21 vacancies' formation energies by 0.03 eV on average (1.4% of their size, and 0.13 eV at most). Cells of twice the size moved 14 barriers by 0.09 eV on average (3.0% of their size, and 0.39 eV at most), and 12 vacancies' formation energies by 0.07 eV on average (2.3% of their size, and 0.29 eV at most). VASP in our DFT code's place moved 7 barriers by 0.01 eV on average (0.3% of their size, and 0.02 eV at most), and 4 vacancies' formation energies by 0.01 eV on average (0.3% of their size, and 0.02 eV at most). The search can miss a lower path or form. Of 53 routes that a test searched again, twice as hard and with other potentials, 4 ended with a saddle or a resting form over 0.1 eV lower, and 2 with one that much higher, by up to 23% of the barrier. ", "host": {"name": "Ti₅Si₃", "structure": "Mn₅Si₃ type", "space_group": "P6_3/mcm (193)", "r²SCAN lattice constants, Å": [7.444, 7.444, 5.113], "r²SCAN bulk modulus, GPa": 148, "supercell": "144 sites, at least 12.89 Å from their images", "formation energy, eV per atom": {"r²SCAN": -0.81, "PBEsol": -0.84, "RPBE": -0.75, "optB86b-vdW": -0.78}, "r²SCAN chemical potentials, in eV from the pure elements'": {"Ti-rich": {"Ti": 0.0, "Si": -2.17}, "Si-rich": {"Ti": -1.3, "Si": 0.0}}}, "values": {"migration barrier, eV": {"r²SCAN": 0.51, "PBEsol": 0.62, "RPBE": 0.56, "optB86b-vdW": 0.59}, "solution energy, eV": {"r²SCAN": 1.35, "PBEsol": 1.14, "RPBE": 1.23, "optB86b-vdW": 1.09}, "highest saddle over the guest's own element, eV": {"r²SCAN": 1.86, "PBEsol": 1.76, "RPBE": 1.79, "optB86b-vdW": 1.68}, "directions": "That barrier is for travel along [0 0 1] or any equivalent.", "migration barrier in all three dimensions (an upper bound), eV": {"r²SCAN": 3.56, "PBEsol": 3.64, "RPBE": 3.41, "optB86b-vdW": 3.64}, "with the guest never resting on a host atom's site": {"lowest such form over the lowest of all, eV": {"r²SCAN": 0.36, "PBEsol": 0.48, "RPBE": 0.48, "optB86b-vdW": 0.47}, "migration barrier from that form, eV": {"r²SCAN": 0.15, "PBEsol": 0.15, "RPBE": 0.08, "optB86b-vdW": 0.12}}, "agreement": "r²SCAN, PBEsol, RPBE and optB86b-vdW put the migration barrier from 0.51 to 0.62 eV, a spread of 22% of r²SCAN's value."}, "rates": {"about": "Each is log₁₀ of a rate in s⁻¹, as ν exp(−E/kT) with that functional's energy. ν is 0.97 THz, the frequency in a sine-shaped well of the limiting hop's r²SCAN height, length and mass. That leaves out the entropy and the number of equivalent hops, which can add two or more decades, and an error of 0.1 eV is 0.75 decades at 400 °C.", "one interstitial's passages over the highest saddle": {"100 °C": {"r²SCAN": 5.1, "PBEsol": 3.6, "RPBE": 4.5, "optB86b-vdW": 4.1}, "400 °C": {"r²SCAN": 8.2, "PBEsol": 7.3, "RPBE": 7.8, "optB86b-vdW": 7.6}, "800 °C": {"r²SCAN": 9.6, "PBEsol": 9.1, "RPBE": 9.4, "optB86b-vdW": 9.2}}}, "the lowest form, in r²SCAN": {"form": "The guest is on a site of Si, 0.08 Å from its centre. An atom of Si (3.0 Å from the guest) lies off the sites, 2.41 Å from an atom of Ti.", "guest's nearest atoms' distances, Å": {"Ti": [2.68, 2.68, 2.7, 2.7, 2.71, 2.71, 2.75, 2.87, 2.87], "Si": [2.96, 3.02, 3.11]}, "guest's moment, μB": 0.0, "relaxation volume, Å³": 18.6, "atoms around the guest (x y z from it, Å)": "Ti 1.98 1.80 0.21; Ti 1.98 -1.80 0.21; Ti -0.89 -2.22 -1.24; Ti -0.89 2.22 -1.24; Ti -0.85 2.18 1.37; Ti -0.85 -2.18 1.37; Ti -2.75 0.00 0.08; Ti 1.02 0.00 2.68; Ti 0.91 0.00 -2.72; Si -1.68 0.00 -2.45; Si 2.78 0.00 -1.18; Si -1.65 0.00 2.64"}, "the highest saddle, in r²SCAN": {"on a hop in which": "the guest moves 1.83 Å", "guest's nearest atoms' distances, Å": {"Ti": [2.42, 2.42, 2.54, 2.55, 2.7, 2.7], "Si": [2.79]}, "guest's moment, μB": 0.0, "relaxation volume, Å³": 21.5, "atoms around the guest (x y z from it, Å)": "Ti -0.77 1.95 1.21; Ti -0.77 -1.95 1.21; Ti -1.73 0.00 -1.87; Ti 2.34 0.00 1.02; Ti 1.28 1.68 -1.68; Ti 1.28 -1.69 -1.68; Si -2.61 0.00 1.01; Si -1.18 2.54 -1.60; Si -1.18 -2.54 -1.60; Si 1.75 2.55 0.98; Si 1.75 -2.56 0.98"}, "path": {"about": "Energies here are r²SCAN's with the quicker settings, over form A, which is the lowest with the final ones. These hops can be repeated without end, and each round advances the guest by 2.56 Å along [0 0 1] on average.", "forms": {"A": {"energy, eV": 0.0, "form": "The guest is on a site of Si, 0.08 Å from its centre. An atom of Si (3.0 Å from the guest) lies off the sites, 2.41 Å from an atom of Ti."}, "B": {"energy, eV": 0.39, "form": "The guest lies off the sites, 1.94 Å from the nearest."}, "C": {"energy, eV": 0.46, "form": "The guest lies off the sites, 1.9 Å from the nearest."}}, "hops": [{"from": "B", "to": "B", "in which": "the guest moves 1.07 Å", "top, eV": 0.42}, {"from": "B", "to": "C", "in which": "the guest moves 1.83 Å", "top, eV": 0.52}, {"from": "C", "to": "C", "in which": "the guest moves 0.51 Å", "top, eV": 0.48}, {"from": "C", "to": "B", "in which": "the guest moves 1.83 Å", "top, eV": 0.52}]}, "run_times": ["r²SCAN relaxation of the perfect supercell, in our DFT code (144 atoms): 132 s on 16 vCPUs (AMD EPYC).", "r²SCAN single points at the full cutoff, on the fine mesh with a search for lower electronic states, and on the coarse mesh, in our DFT code, 8 runs (144 to 145 atoms): 1,140 to 2,435 s each on 32 vCPUs (AMD EPYC).", "single points in PBEsol, RPBE, optB86b-vdW, in our DFT code, 2 runs (144 to 145 atoms): 262 to 3,690 s each on 8 vCPUs (AMD EPYC).", "relaxations of a reference crystal or molecule in each functional, in our DFT code, 8 runs (2 to 16 atoms): 6 to 35 s each on 8 vCPUs (AMD EPYC).", "a search for forms and paths with the learned potential PET-OMat-S 1.0, which only proposes structures (145 atoms): 1,263 s on 8 vCPUs (AMD EPYC).", "a stretch of the search for the lowest path, which is many r²SCAN relaxations and elastic bands, in our DFT code, 6 runs (145 atoms): 1,183 to 3,943 s each on 16 vCPUs (AMD EPYC)."]}